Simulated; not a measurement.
{"material": "Fm-3m HfO₂(110) on P2/c NiWO₄(120)", "family": "junctions of semiconductors and insulators", "design": {"substrate": "NiWO4", "film": "HfO2 Fm-3m", "fit": 1}, "method": "One abrupt interface between two stoichiometric slabs in vacuum, at 0 K, with the film strained to the substrate. Indices are on the axes of each space group's standard setting. Each crystal was relaxed beforehand in r²SCAN+rVV10 in VASP. The learned potential PET-MAD ranked its faces and endings, and with D3 chose the arrangement, and but for magnetic metals and some other magnets set the film's thinning and inner displacements and each slab's far face, which DFT holds as they are. r²SCAN+rVV10 in our DFT code (PAW, 480 eV, dipole correction) relaxed up to 6 Å on each side of the interface, and the same atoms of each slab alone, for up to three pairs of endings. The values are those of the pair with the highest work of separation less the cost of its two cuts, which is the potential's less what the bare slabs gain in DFT. Band edges are those of the unstrained bulk crystals in HSE06, plus any spin–orbit shift from r²SCAN in VASP, lined up by the atoms' potentials in each slab's middle, and followed to the interface along any field there.", "check_against_measurements": {"summary": "The valence offsets were compared with published measurements on 103 pairs, whatever face was measured, and the conduction offsets on 40, many of them derived from measured gaps. They were 0.91 and 0.93 eV off (root mean square). Half of the valence offsets were within 0.38 eV, but 19 missed by over 1 eV, and the worst by 3.9 eV. Sorted afterwards, those with a face that is said to be made neutral by a partly filled plane, or with a warning of a field, did no better than predicting no change, and those with a gap of over 6 eV were about 1.2 eV off. The work and the dipole are unchecked. About a fifth of the library was added after this comparison: most of its magnets, ordered alloys and semimetals, every crystal of over 24 atoms, and those with Pr, Nd or a noble gas.", "properties": {"valence offset": {"bar": "missed, with a mean error in a change of 0.92 eV, against a bar of 0.35 and 1.76 for predicting no change", "least_change_taken_as_resolved": "0.95 eV"}, "conduction offset": {"bar": "missed, with a mean error in a change of 0.70 eV, against a bar of 0.35 and 1.42 for predicting no change", "least_change_taken_as_resolved": "0.95 eV"}}}, "known_limit": "Our DFT code often warns that a k-mesh, which is shifted off Γ, lacks the crystal's symmetry. For 107 bulk crystals with that warning, the HSE06 gaps were within 0.1 eV of VASP's. Its effect on the slabs is untested.", "warnings": ["HSE06 can miss a magnet's gap by over 1 eV. It makes those of iron(III)'s and chromium(III)'s oxides too wide, and those of manganese(II)'s compounds too narrow.", "Nothing tests how far the two crystals would react in time, or whether this interface could be grown. Other faces, endings or oxygen contents can give very different values."], "caution": "Some of these results are doubtful; see the notes after them.", "substrate": {"formula": "NiWO4", "space_group": "P2/c", "lattice_lengths_A": [4.557, 5.634, 4.89], "face": "(120)", "cells_in_the_ending": 1, "outer_planes_before_relaxing": "Ni, O₂ at 0.4 Å, WO at 1.4 Å, O₃ at 1.7 Å (the cut goes through a plane of O₄, and leaves it partly filled, with O₂)", "on_the_relaxed_bare_face": "each element's outermost atom lies at a depth of 0.0 Å for O, 0.6 Å for Ni and 1.3 Å for W", "hse06_gap_eV": 3.89, "r2scan_rvv10_gap_without_spin_orbit_coupling_eV": 2.11, "spin_orbit_coupling_included": false, "bare_ionisation_energy_eV": 8.19, "bare_electron_affinity_eV": 4.31}, "film": {"formula": "HfO2", "space_group": "Fm-3m", "lattice_lengths_A": [5.038, 5.038, 5.038], "face": "(110)", "cells_in_the_ending": 1, "outer_planes_before_relaxing": "HfO₂, HfO₂ at 1.8 Å", "on_the_relaxed_bare_face": "each element's outermost atom lies at a depth of 0.0 Å for O and 0.2 Å for Hf", "note": "The lattice lengths are the unstrained crystal's, and the bare levels the strained film's.", "hse06_gap_eV": 5.43, "r2scan_rvv10_gap_without_spin_orbit_coupling_eV": 4.29, "spin_orbit_coupling_included": true, "bare_ionisation_energy_eV": 6.25, "bare_electron_affinity_eV": 0.82}, "fit": "3 cells of HfO₂(110) on 1 of NiWO₄(120), with [001] along [001], in 52.4 Å² and 195 atoms; the film is strained by +0.3% and −2.9% in the plane and +0.8% along its normal", "values": {"valence_offset_eV": 0.55, "conduction_offset_eV": 2.09, "work_of_separation_J_per_m2": 2.03, "shortest_distance_across_A": 1.84, "interface_dipole_eV": -1.4, "alignment": "staggered (type II), with the lower conduction edge in NiWO₄ and the higher valence edge in HfO₂"}, "standard_errors": {}, "definitions": {"valence_offset_eV": "The film's valence edge less the substrate's.", "conduction_offset_eV": "The film's conduction edge less the substrate's.", "work_of_separation_J_per_m2": "The energy to part the interface into two relaxed slabs, with the film still strained.", "shortest_distance_across_A": "The shortest distance between an atom of the substrate and one of the film.", "interface_dipole_eV": "How far joining raises the film's levels against the substrate's, from where a common vacuum level puts them."}, "search": ["the learned potential PET-MAD, with D3's dispersion, relaxed 32 placings, and has a work of separation of 1.96 J/m² for this one", "NiWO₄ ends, before relaxing and in one cell of its face, in Ni, O₂ at 0.4 Å, WO at 1.4 Å, O₃ at 1.7 Å (the cut goes through a plane of O₄, and leaves it partly filled, with O₂)", "HfO₂ ends, before relaxing and in one cell of its face, in HfO₂, HfO₂ at 1.8 Å", "the potential has no spin, and was given Mg in place of Ni"], "other_endings": [], "bonding": "shortest distance across 1.84 Å (O–W, the film's atom first); contacts within 1.17 times their covalent radii and 0.7 Å of both atoms' shortest: O–W 3.8 per nm² at 1.84–2.20 Å, O–Ni 1.9 per nm² at 1.95 Å, Hf–O 7.6 per nm² at 2.06–2.45 Å", "magnetism": ["bulk NiWO₄ is antiferromagnetic, with 1.6 µB on Ni, which came lowest from 7 collinear starts in VASP's r²SCAN before it was relaxed, by 11 meV for each magnetic atom; longer and non-collinear orders weren't tried, and the real crystal's may differ", "in our DFT code's spheres, which differ from VASP's, its magnetic atoms nearest the interface have 1.6 µB on Ni, against 1.6 µB on Ni at the bare face; inside the slab they have 1.6 µB on Ni", "NiWO₄'s cells are counted as magnetic ones, and its slab's moments needn't cancel", "NiWO₄'s edges leave out spin–orbit coupling", "with spins started as in the bulk, the joined cell has 0.0 µB, and its parts 0.0"], "moments_of_the_structures_atoms_bohr_magnetons": [-1.59, -0.04, -0.05, -0.01, -0.03, 0.03, 0.02, -0.04, 0.0, 1.65, 0.02, -0.1, 0.02, -0.07, -1.64, 0.0, 0.02, -0.05, -0.07, 0.03, -0.0, -1.64, -0.05, 0.02, -0.03, 0.04, 1.63, -0.0, -0.02, 0.06, 0.05, -0.02, -0.0, 1.63, 0.06, -0.02, 0.02, -0.05, -1.62, -0.0, 0.02, -0.05, -0.05, 0.02, -0.0, -1.62, -0.05, 0.02, -0.02, 0.05, 1.62, -0.0, -0.02, 0.05, 0.05, -0.02, 0.0, 1.62, 0.06, -0.02, 0.02, -0.06, -1.62, -0.0, 0.02, -0.06, -0.06, 0.01, 0.0, -1.61, -0.05, 0.02, -0.02, 0.06, 1.63, 0.0, -0.04, 0.07, 0.05, -0.02, -0.0, 1.64, 0.06, -0.02, 0.04, -0.02, -1.61, -0.0, 0.02, -0.02, -0.03, 0.09, 0.0, 0.05, 0.02, 1.6, -0.0, 0.0, -0.0, -0.0, -0.0, 0.0, -0.0, -0.0, 0.0, -0.0, -0.0, -0.0, -0.0, 0.0, 0.0, -0.0, 0.0, 0.0, 0.0, -0.0, 0.0, 0.0, 0.0, 0.0, 0.0, 0.0, 0.0, 0.0, 0.0, 0.0, 0.0, -0.0, 0.0, 0.0, -0.0, 0.0, 0.0, 0.0, -0.0, -0.0, 0.0, 0.0, -0.0, 0.0, -0.0, -0.0, -0.0, -0.0, 0.0, 0.0, 0.0, -0.0, 0.0, -0.0, 0.0, 0.0, 0.0, 0.0, 0.0, 0.0, 0.0, 0.0, 0.0, 0.0, 0.06, 0.0, -0.0, 0.0, -0.0, 0.0, 0.0, 0.0, -0.0, -0.0, 0.0, 0.0, 0.0, -0.0, 0.0, 0.0, 0.0, -0.0, 0.0, 0.0, 0.0, 0.0, 0.0, -0.0, 0.0, 0.0, -0.0, 0.0, 0.0, -0.0, 0.0, 0.0, 0.0, 0.0, 0.01], "structure": {"cell_A": [[4.89, 0.0, 0.0], [-0.04, 10.714, 0.0], [0.0, 0.0, 53.76]], "symbols": "Ni O O W O O O O W Ni O O O O Ni W O O O O W Ni O O O O Ni W O O O O W Ni O O O O Ni W O O O O W Ni O O O O Ni W O O O O W Ni O O O O Ni W O O O O W Ni O O O O Ni W O O O O W Ni O O O O Ni W O O O O W O O Ni Hf O O Hf O O Hf O O Hf O O Hf O O Hf O O Hf O O Hf O O Hf O O Hf O O Hf O O Hf O O Hf O O Hf O O Hf O O Hf O O Hf O O Hf O O Hf O O Hf O O Hf O O Hf O O Hf O O Hf O O Hf O O Hf O O Hf O O Hf O O Hf O O Hf O O Hf O O Hf O O Hf O O", "substrate_atoms": 96, "positions_from_the_learned_potential_A": [[0.63, 6.97, 7.92], [4.35, 8.46, 7.47], [0.71, 5.12, 7.35], [1.45, 4.07, 8.6], [3.06, 4.76, 8.77], [1.53, 2.33, 8.31], [2.76, 10.48, 8.62], [2.13, 7.77, 8.9], [3.61, 9.0, 9.0], [1.27, 0.72, 9.56], [4.43, 1.65, 10.04], [4.68, 7.12, 9.82], [0.29, 9.59, 9.88], [0.57, 4.39, 10.14], [3.75, 5.43, 10.51], [1.25, 7.89, 10.85], [2.78, 8.95, 10.98], [2.01, 6.32, 11.24], [2.96, 3.68, 11.28], [2.14, 1.02, 11.4], [3.71, 2.07, 11.58], [1.26, 4.47, 12.09], [4.43, 5.59, 12.46], [4.61, 0.38, 12.47], [0.37, 2.72, 12.5], [0.45, 8.31, 12.39], [3.64, 9.37, 12.85], [1.25, 1.06, 13.36], [2.82, 2.13, 13.55], [1.98, 10.17, 13.7], [2.91, 7.6, 13.7], [2.11, 4.93, 13.85], [3.68, 6.0, 14.04], [1.22, 8.42, 14.45], [4.42, 9.46, 14.85], [4.56, 4.28, 14.88], [0.35, 6.65, 14.91], [0.49, 1.48, 14.94], [3.69, 2.51, 15.35], [1.23, 4.93, 15.76], [2.8, 6.01, 15.95], [2.0, 3.34, 16.09], [2.93, 0.76, 16.1], [2.09, 8.8, 16.24], [3.66, 9.88, 16.43], [1.24, 1.58, 16.85], [4.44, 2.62, 17.25], [4.54, 8.16, 17.28], [0.33, 10.53, 17.31], [0.47, 5.35, 17.34], [3.67, 6.39, 17.74], [1.21, 8.81, 18.16], [2.78, 9.88, 18.35], [1.98, 7.21, 18.49], [2.91, 4.64, 18.5], [2.11, 1.96, 18.64], [3.68, 3.04, 18.83], [1.22, 5.46, 19.24], [4.42, 6.5, 19.65], [4.56, 1.32, 19.68], [0.35, 3.69, 19.7], [0.45, 9.23, 19.73], [3.65, 10.26, 20.14], [1.23, 1.97, 20.55], [2.8, 3.05, 20.74], [2.0, 0.37, 20.88], [2.89, 8.51, 20.89], [2.09, 5.84, 21.03], [3.65, 6.91, 21.21], [1.19, 9.3, 21.64], [4.41, 10.42, 22.12], [4.56, 5.21, 22.09], [0.29, 7.56, 22.1], [0.5, 2.4, 22.13], [3.69, 3.48, 22.52], [1.21, 5.84, 23.01], [2.75, 6.92, 23.16], [2.01, 4.28, 23.43], [2.93, 1.78, 23.38], [2.08, 9.78, 23.38], [3.7, 0.21, 23.66], [1.39, 2.63, 24.53], [4.53, 3.71, 24.8], [4.56, 9.01, 24.45], [0.29, 0.82, 24.64], [0.44, 6.28, 24.52], [3.61, 7.1, 24.98], [1.27, 9.55, 25.16], [2.84, 0.03, 25.45], [2.05, 8.09, 25.68], [2.97, 5.64, 26.32], [2.5, 2.75, 26.32], [3.94, 4.06, 26.47], [0.02, 2.52, 27.23], [0.6, 10.06, 26.79], [4.14, 0.79, 26.75], [1.53, 9.54, 46.16], [2.74, 7.75, 46.4], [0.36, 7.75, 46.41], [3.98, 7.75, 44.72], [0.3, 9.54, 44.57], [2.77, 5.96, 44.56], [1.55, 5.97, 42.71], [2.79, 7.75, 42.78], [0.34, 7.75, 42.78], [3.99, 7.75, 40.98], [0.33, 5.97, 40.98], [2.76, 9.53, 40.98], [1.55, 5.96, 39.18], [2.77, 7.75, 39.18], [0.32, 7.75, 39.18], [3.99, 7.75, 37.39], [0.33, 5.97, 37.39], [2.77, 5.96, 37.39], [1.55, 5.96, 35.59], [2.77, 7.75, 35.59], [0.32, 7.75, 35.59], [3.99, 7.75, 33.8], [0.33, 5.97, 33.8], [2.77, 5.96, 33.8], [1.53, 6.0, 32.01], [2.68, 7.76, 32.07], [0.22, 7.63, 31.96], [4.12, 7.66, 29.99], [0.41, 5.83, 30.01], [2.81, 6.04, 30.18], [1.8, 6.13, 28.3], [2.89, 7.87, 28.32], [0.48, 7.73, 28.36], [1.56, 2.39, 46.16], [2.76, 0.61, 46.4], [0.38, 0.6, 46.41], [4.01, 0.61, 44.72], [0.32, 2.39, 44.57], [2.75, 9.53, 44.56], [1.54, 9.54, 42.71], [2.82, 0.61, 42.78], [0.36, 0.61, 42.78], [4.02, 0.61, 40.98], [0.32, 9.54, 40.98], [2.79, 2.39, 40.98], [1.54, 9.54, 39.18], [2.8, 0.61, 39.18], [0.35, 0.61, 39.18], [4.02, 0.61, 37.39], [0.32, 9.54, 37.39], [2.76, 9.53, 37.39], [1.54, 9.54, 35.59], [2.8, 0.61, 35.59], [0.35, 0.61, 35.59], [4.02, 0.61, 33.8], [0.32, 9.54, 33.8], [2.76, 9.53, 33.8], [1.56, 9.47, 32.05], [2.7, 0.56, 32.07], [0.27, 0.74, 31.89], [3.98, 0.48, 30.22], [0.36, 9.39, 30.28], [2.82, 9.5, 30.26], [1.55, 9.51, 28.6], [2.95, 0.49, 28.25], [0.64, 0.67, 28.96], [1.54, 5.96, 46.16], [2.75, 4.18, 46.4], [0.37, 4.18, 46.41], [4.0, 4.18, 44.72], [0.31, 5.97, 44.57], [2.78, 2.39, 44.56], [1.57, 2.4, 42.71], [2.8, 4.18, 42.78], [0.35, 4.18, 42.78], [4.0, 4.18, 40.98], [0.35, 2.39, 40.98], [2.77, 5.96, 40.98], [1.57, 2.39, 39.18], [2.78, 4.18, 39.18], [0.34, 4.18, 39.18], [4.0, 4.18, 37.39], [0.35, 2.39, 37.39], [2.79, 2.39, 37.39], [1.57, 2.39, 35.59], [2.78, 4.18, 35.59], [0.34, 4.18, 35.59], [4.0, 4.18, 33.8], [0.35, 2.39, 33.8], [2.79, 2.39, 33.8], [1.57, 2.42, 31.96], [2.75, 4.2, 31.95], [0.29, 4.2, 32.08], [3.98, 4.21, 30.28], [0.71, 3.02, 29.98], [3.02, 2.28, 30.25], [1.75, 2.3, 28.35], [2.92, 4.16, 28.43], [0.43, 4.99, 27.29]], "relaxed_positions_A": [[0.63, 6.97, 7.92], [4.35, 8.46, 7.47], [0.71, 5.12, 7.35], [1.45, 4.07, 8.6], [3.06, 4.76, 8.77], [1.53, 2.33, 8.31], [2.76, 10.48, 8.62], [2.13, 7.77, 8.9], [3.61, 9.0, 9.0], [1.27, 0.72, 9.56], [4.43, 1.65, 10.04], [4.68, 7.12, 9.82], [0.29, 9.59, 9.88], [0.57, 4.39, 10.14], [3.75, 5.43, 10.51], [1.25, 7.89, 10.85], [2.78, 8.95, 10.98], [2.01, 6.32, 11.24], [2.96, 3.68, 11.28], [2.14, 1.02, 11.4], [3.71, 2.07, 11.58], [1.26, 4.47, 12.09], [4.43, 5.59, 12.46], [4.61, 0.38, 12.47], [0.37, 2.72, 12.5], [0.45, 8.31, 12.39], [3.64, 9.37, 12.85], [1.25, 1.06, 13.36], [2.82, 2.13, 13.55], [1.98, 10.17, 13.7], [2.91, 7.6, 13.7], [2.11, 4.93, 13.85], [3.68, 6.0, 14.04], [1.22, 8.42, 14.45], [4.42, 9.46, 14.85], [4.56, 4.28, 14.88], [0.35, 6.65, 14.91], [0.49, 1.48, 14.94], [3.69, 2.51, 15.35], [1.23, 4.93, 15.76], [2.8, 6.01, 15.95], [2.0, 3.34, 16.09], [2.93, 0.76, 16.1], [2.09, 8.8, 16.24], [3.66, 9.88, 16.43], [1.24, 1.58, 16.85], [4.44, 2.62, 17.25], [4.54, 8.16, 17.28], [0.33, 10.53, 17.31], [0.47, 5.35, 17.34], [3.67, 6.39, 17.74], [1.21, 8.81, 18.16], [2.78, 9.88, 18.35], [1.98, 7.21, 18.49], [2.91, 4.64, 18.5], [2.11, 1.96, 18.64], [3.68, 3.04, 18.83], [1.22, 5.46, 19.24], [4.42, 6.5, 19.65], [4.56, 1.32, 19.68], [0.35, 3.69, 19.7], [0.45, 9.23, 19.73], [3.65, 10.26, 20.14], [1.23, 1.97, 20.55], [2.8, 3.05, 20.74], [2.0, 0.37, 20.88], [2.89, 8.51, 20.89], [2.09, 5.84, 21.03], [3.65, 6.9, 21.22], [1.18, 9.32, 21.59], [4.41, 10.39, 22.05], [4.55, 5.18, 22.07], [0.32, 7.55, 22.09], [0.5, 2.41, 22.15], [3.7, 3.46, 22.6], [1.2, 5.84, 23.01], [2.76, 6.92, 23.17], [2.03, 4.27, 23.41], [2.91, 1.74, 23.32], [2.02, 9.76, 23.33], [3.65, 0.13, 23.59], [1.28, 2.56, 24.19], [4.56, 3.64, 24.72], [4.49, 8.99, 24.39], [0.25, 0.79, 24.57], [0.36, 6.29, 24.48], [3.58, 7.14, 24.98], [1.19, 9.55, 25.16], [2.8, -0.04, 25.4], [1.99, 8.08, 25.64], [2.96, 5.6, 26.17], [2.56, 2.66, 26.26], [3.96, 4.04, 26.39], [0.03, 2.52, 27.25], [0.52, 10.12, 26.77], [4.01, 0.97, 26.54], [1.53, 9.53, 46.1], [2.74, 7.74, 46.34], [0.36, 7.74, 46.34], [3.98, 7.74, 44.66], [0.3, 9.53, 44.5], [2.76, 5.96, 44.5], [1.55, 5.96, 42.65], [2.79, 7.75, 42.72], [0.34, 7.74, 42.71], [3.99, 7.75, 40.91], [0.33, 5.96, 40.92], [2.76, 9.53, 40.91], [1.55, 5.96, 39.12], [2.77, 7.75, 39.12], [0.32, 7.74, 39.12], [3.99, 7.75, 37.32], [0.33, 5.96, 37.32], [2.77, 5.96, 37.32], [1.55, 5.96, 35.53], [2.77, 7.75, 35.53], [0.32, 7.74, 35.53], [3.99, 7.75, 33.73], [0.33, 5.96, 33.73], [2.77, 5.96, 33.73], [1.54, 5.99, 31.95], [2.67, 7.76, 32.01], [0.22, 7.62, 31.9], [4.12, 7.65, 29.93], [0.42, 5.83, 29.93], [2.82, 6.02, 30.13], [1.78, 6.12, 28.26], [2.9, 7.84, 28.25], [0.49, 7.74, 28.3], [1.56, 2.39, 46.1], [2.76, 0.6, 46.34], [0.38, 0.6, 46.34], [4.01, 0.6, 44.66], [0.32, 2.39, 44.5], [2.75, 9.53, 44.5], [1.54, 9.53, 42.65], [2.81, 0.6, 42.72], [0.36, 0.6, 42.71], [4.02, 0.6, 40.91], [0.32, 9.53, 40.92], [2.79, 2.39, 40.91], [1.54, 9.53, 39.12], [2.8, 0.6, 39.12], [0.35, 0.6, 39.12], [4.02, 0.6, 37.32], [0.32, 9.53, 37.32], [2.76, 9.53, 37.32], [1.54, 9.53, 35.53], [2.8, 0.6, 35.53], [0.35, 0.6, 35.53], [4.02, 0.6, 33.73], [0.32, 9.53, 33.73], [2.76, 9.53, 33.73], [1.56, 9.48, 31.98], [2.7, 0.55, 31.98], [0.27, 0.73, 31.85], [4.0, 0.47, 30.14], [0.36, 9.37, 30.21], [2.82, 9.49, 30.19], [1.56, 9.5, 28.53], [3.03, 0.49, 28.16], [0.78, 0.68, 29.04], [1.54, 5.96, 46.1], [2.75, 4.17, 46.34], [0.37, 4.17, 46.34], [4.0, 4.17, 44.66], [0.31, 5.96, 44.5], [2.78, 2.39, 44.5], [1.57, 2.39, 42.65], [2.8, 4.17, 42.72], [0.35, 4.17, 42.71], [4.0, 4.17, 40.91], [0.35, 2.39, 40.92], [2.77, 5.96, 40.91], [1.57, 2.39, 39.12], [2.78, 4.18, 39.12], [0.34, 4.17, 39.12], [4.0, 4.17, 37.32], [0.35, 2.39, 37.32], [2.79, 2.39, 37.32], [1.57, 2.39, 35.53], [2.78, 4.18, 35.53], [0.34, 4.17, 35.53], [4.0, 4.17, 33.73], [0.35, 2.39, 33.73], [2.79, 2.39, 33.73], [1.57, 2.41, 31.88], [2.75, 4.19, 31.89], [0.28, 4.2, 32.01], [3.99, 4.2, 30.21], [0.76, 3.06, 29.92], [3.07, 2.28, 30.17], [1.79, 2.28, 28.3], [2.94, 4.17, 28.33], [0.44, 4.99, 27.18]], "largest_force_eV_per_A": 0.062}, "notes_on_the_results": {"warnings": ["NiWO₄'s bare levels, and so the dipole, are those of its partly filled plane, and may be far from a real surface's. So may the line-up, where the crystals hardly bond.", "The joined cell has rearranged, moving an atom of O in HfO₂ by 1.4 Å, and another search could end elsewhere.", "The crystals have begun to react or mix, and the values include that. These atoms have lost at least half of their shortest bonds to their own crystal, and are bonded to the other: 1 O of HfO₂ (from Hf to W)."]}, "run_times": ["structure search with the learned potential PET-MAD and D3 (195 atoms): 544 s on 16 vCPUs (Intel Xeon).", "r²SCAN+rVV10 potentials and edges of a bulk crystal in our DFT code, 2 runs (3 to 24 atoms): 7 to 18 s each on 16 vCPUs (AMD EPYC, Intel Xeon).", "HSE06 band edges of a bulk crystal in our DFT code (24 atoms): 15 s on 60 vCPUs (AMD EPYC).", "HSE06 band edges of a bulk crystal in our DFT code (3 atoms): 8 s on 16 vCPUs (Intel Xeon).", "r²SCAN+rVV10 relaxation of a slab in our DFT code, 4 runs (96 to 195 atoms): 175 to 4,190 s each on 16 vCPUs (AMD EPYC, Intel Xeon).", "r²SCAN+rVV10 single point of a slab in our DFT code, 3 runs (96 to 195 atoms): 40 to 440 s each on 16 vCPUs (AMD EPYC)."]}